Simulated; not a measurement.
{"formula": "Mg6Pd7Al16", "space_group": "Fm-3m", "property": "plasma frequency and Fermi velocity", "method": {"name": "r²SCAN", "program": "The DFT code and BoltzTraP2 26.3.1", "known_error": "In our tests on 28 metals, its plasma frequencies missed the measured ones by 13% in the median and were mostly too high, most of all in the magnets Fe and FeSn, at 1.7 and 2.6 times the measured."}, "notes": ["BoltzTraP2 interpolated the bands from 752 irreducible k-points. The sums over the Fermi surface are at 300 K, without spin–orbit coupling. The plasma frequency is Drude's, unscreened. All electrons are taken to have one mean free path λ, which isn't calculated. Correlations that make electrons heavier are left out."], "structure": {"cell": {"a": 12.387}, "sites": [["Mg", "24e", 0.3119, 0, 0], ["Pd", "4a", 0, 0, 0], ["Pd", "24d", 0, 0.25, 0.25], ["Al", "32f", 0.1185, 0.1185, 0.1185], ["Al", "32f", 0.3297, 0.3297, 0.3297]], "relaxed_in": "r²SCAN", "starting_structure": "a guess, made by putting other elements into another crystal's structure, and relaxing or resizing it with learned potentials"}, "values": {"plasma_frequency_eV": 3.25, "rms_fermi_velocity_1e5_m_per_s": 4.42, "resistivity_times_mean_free_path_1e-16_ohm_m2": 22.7}, "ground_state": {"method": "r²SCAN", "program": "dft", "energy_above_hull_meV_per_atom": 11, "magnetic_order": "none"}, "notes_on_the_results": {"notes": ["On their own k-mesh, these sums have 0.34 states per eV and atom at the Fermi level."]}, "run_times": {"this_property": ["r²SCAN single point with band energies, 11 runs (29 atoms, 5×5×5 k-mesh): from 5 s (bands at 22 k-points) to 58 s (bands at 320 k-points) on 16 vCPUs, summing to 5.0 min.", "BoltzTraP2, band interpolation and Boltzmann transport, 6 runs (29 atoms, 9 bands): from 6 s (16 irreducible k-points) to 16 s (752 irreducible k-points) on 4 vCPUs (Intel Xeon), summing to 51 s.", "Together these used 84 vCPU-minutes."]}}